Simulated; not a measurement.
{"formula": "Be3(PO4)2", "space_group": "C2/c", "property": "effective masses", "method": {"name": "r²SCAN without spin–orbit coupling or phonons, as the bare bands' conductivity masses, averaged over each edge's carriers at 300 K", "program": "The DFT code and BoltzTraP2 26.3.1", "known_error": "We have no test on bands as narrow as its holes', whose masses depend strongly on the functional, and whose real carriers often hop as small polarons, while in our tests the electrons' masses of 12 semiconductors were 8% off HSE06's."}, "notes": ["A carrier's mass is the harmonic mean over directions.", "The distance to the next band is the least at one k-point, among the states within 0.1 eV of the edge.", "Coordinates of k are in the reciprocal axes of the conventional cell.", "The remaining notes are on the crystal's structure and ground state.", "The gap in r²SCAN is typically 20 to 30% too narrow, by our tests."], "structure": {"cell": {"a": 7.579, "b": 5.056, "c": 13.548, "beta": 104.61}, "sites": [["Be", "4e", 0, 0.06, 0.25], ["Be", "8f", 0.0344, 0.3281, 0.0623], ["P", "8f", 0.2098, 0.144, 0.6281], ["O", "8f", 0.0859, 0.2652, 0.3515], ["O", "8f", 0.0963, 0.3612, 0.5578], ["O", "8f", 0.1559, 0.1224, 0.7277], ["O", "8f", 0.1833, 0.1117, 0.069]], "relaxed_in": "r²SCAN", "starting_structure": "a guess, made by putting other elements into another crystal's structure, and relaxing or resizing it with learned potentials"}, "values": {"electron_mass_mₑ": 0.54, "electron_masses_by_direction_mₑ": {"at 5° from c": 0.51, "at 5° from the normal to the bc plane": 0.53, "along b": 0.57}, "electron_density_of_states_mass_mₑ": 0.53, "effective_density_of_conduction_states_at_300_K_per_cm3": 9.7e+18, "conduction_bottom_at": "Γ", "distance_to_the_next_conduction_band_eV": 0.89, "hole_mass_mₑ": 7.5, "hole_masses_by_direction_mₑ": {"at 2° from [10−1]": 3.9, "along b": 14, "at 24° from the normal to the bc plane": 15}, "hole_density_of_states_mass_mₑ": 11, "effective_density_of_valence_states_at_300_K_per_cm3": 9.7e+20, "valence_top_at": "near k = (1, 0.16, 0)", "distance_to_the_next_valence_band_eV": 0.0}, "ground_state": {"method": "r²SCAN", "program": "dft", "energy_above_hull_meV_per_atom": 0, "magnetic_order": "none"}, "run_times": {"this_property": ["r²SCAN single point with band energies, 5 runs (26 atoms, 36 k-points): from 8 s (bands at 64 k-points) to 32 s (bands at 298 k-points) on 16 vCPUs (Intel Xeon), summing to 1.8 min.", "r²SCAN single point with band energies (26 atoms, 36 k-points, bands at 1 k-point): 23 s on 4 vCPUs (Intel Xeon).", "BoltzTraP2, band interpolation and Boltzmann transport (26 atoms, 8 bands, 591 irreducible k-points): 8 s on 4 vCPUs (AMD EPYC).", "Together these used 31 vCPU-minutes."]}}